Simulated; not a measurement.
{"series": "Single impacts of Xe at 25 eV on Mo(110), along the normal, aimed at point 1 of an evenly scattered sequence", "what_changes": "the surface's ending or coverage, and with it the atoms at the aim", "about": "These values are gathered from the members' own records, and the series may have further members that aren't given here. A pair of members is compared in the methods that have both. The methods disagree on it if two put it in opposite orders, each by more than any stated margin, and it's otherwise too close to tell if one is within that margin. Signs are counted likewise. A percentage is null where the mean size is within the margin. Agreement between methods doesn't show that they're right.", "quantities": [{"quantity": "the share of its energy that the projectile takes away, in %", "methods_and_checks": [{"for": ["Mo(110), with half a layer of O in threefold hollows (2×1)"], "about": "Each value is from one trajectory of a neutral atom into a slab at rest, by Born–Oppenheimer dynamics in VASP in the functional that is named. It hasn't been checked against measurements. The periodic cells are small, which can change what leaves and the damage. Such cells were tested against much larger ones with Ar, on a learned potential. Where either cell lost an atom off its top, both lost as many in about 70%. The counts of broken bonds differed by 28% of their mean. Bonds are judged by distance."}, {"for": ["bare Mo(110)"], "about": "Each value is from one trajectory of a neutral atom into a slab at rest, by Born–Oppenheimer dynamics in VASP in the functional that is named. In r²SCAN this method passed our check against measured scattering and trapping of noble gases on Pt and W, which doesn't test damage or sputtering. The periodic cells are small, which can change what leaves and the damage. Such cells were tested against much larger ones with Ar, on a learned potential. Where either cell lost an atom off its top, both lost as many in about 70%. The counts of broken bonds differed by 28% of their mean. Bonds are judged by distance."}], "members": [{"member": "Mo(110), with half a layer of O in threefold hollows (2×1)", "note": "In r²SCAN: The Xe is reflected, and keeps 1.87 eV (7.5% of its energy). Nothing else leaves within 619 fs. Once relaxed, atoms of the slab that have moved by over 1 Å: 1 O (it began 1.1 Å above the host's top). The furthest move is 1.95 Å. Bonds between its remaining atoms that are broken: 1 Mo–O. New ones: 1 Mo–O (2.01 Å).", "r²SCAN": 7.5, "PBEsol": 7.7, "RPBE": 10.5}, {"member": "bare Mo(110)", "note": "In r²SCAN: The Xe is reflected, and keeps 1.88 eV (7.5% of its energy). Nothing else leaves within 482 fs. No bond is left broken or new.", "r²SCAN": 7.5}]}, {"quantity": "the projectile's greatest depth beneath the top layer of Mo atoms, in Å", "methods_and_checks": [{"for": ["Mo(110), with half a layer of O in threefold hollows (2×1)"], "about": "Each value is from one trajectory of a neutral atom into a slab at rest, by Born–Oppenheimer dynamics in VASP in the functional that is named. It hasn't been checked against measurements. That layer's height is the one above which the slab at rest has about one such atom per 30 Å²."}, {"for": ["bare Mo(110)"], "about": "Each value is from one trajectory of a neutral atom into a slab at rest, by Born–Oppenheimer dynamics in VASP in the functional that is named. In r²SCAN this method passed our check against measured scattering and trapping of noble gases on Pt and W, which doesn't test damage or sputtering. That layer's height is the one above which the slab at rest has about one such atom per 30 Å²."}], "members": [{"member": "Mo(110), with half a layer of O in threefold hollows (2×1)", "note": "Its highest Mo, which is bonded to 10 Mo and 2 O, lies 0.0 Å above that layer, and its highest atom of any kind 1.1 Å.", "r²SCAN": -1.0, "PBEsol": -0.97, "RPBE": -1.0}, {"member": "bare Mo(110)", "note": "Its highest Mo, which is bonded to 10 Mo, lies 0.0 Å above that layer, and its highest atom of any kind 0.0 Å.", "r²SCAN": -0.96}]}, {"quantity": "the greatest kinetic energy of any of the slab's atoms, in eV", "methods_and_checks": [{"for": ["Mo(110), with half a layer of O in threefold hollows (2×1)"], "about": "Each value is from one trajectory of a neutral atom into a slab at rest, by Born–Oppenheimer dynamics in VASP in the functional that is named. It hasn't been checked against measurements."}, {"for": ["bare Mo(110)"], "about": "Each value is from one trajectory of a neutral atom into a slab at rest, by Born–Oppenheimer dynamics in VASP in the functional that is named. In r²SCAN this method passed our check against measured scattering and trapping of noble gases on Pt and W, which doesn't test damage or sputtering."}], "members": [{"member": "Mo(110), with half a layer of O in threefold hollows (2×1)", "r²SCAN": 9.67, "PBEsol": 10.01, "RPBE": 9.48}, {"member": "bare Mo(110)", "r²SCAN": 11.58}]}, {"quantity": "the potential energy at the step with the greatest force on the projectile, in eV", "methods_and_checks": ["Single points in VASP on structures from one r²SCAN trajectory for each member, counted from the slab at rest and the projectile far away. All the methods share those structures, and what an impact leaves is partly chance, so their agreement doesn't make a jump between members a trend. No such energy has been checked against a measurement."], "members": [{"member": "Mo(110), with half a layer of O in threefold hollows (2×1)", "r²SCAN": 11.19, "r²SCAN+rVV10": 10.82, "PBEsol": 10.08, "RPBE": 11.82}, {"member": "bare Mo(110)", "r²SCAN": 10.34, "r²SCAN+rVV10": 10.0, "PBEsol": 9.28, "RPBE": 11.02}], "agreement": {"margin": 0.2, "all methods": {"on_each_member's_sign": {"agree": 2, "disagree": 0}, "on_each_pair's_order": {"agree": 1, "disagree": 0}}, "r²SCAN+rVV10 against r²SCAN": {"on_each_member's_sign": {"agree": 2, "disagree": 0}, "on_each_pair's_order": {"agree": 1, "disagree": 0}, "mean_difference": -0.355, "mean_absolute_difference_as_percent_of_the_mean_size": 3.3, "mean_absolute_difference_in_changes_between_members_as_percent_of_their_mean_size": 3.5}, "PBEsol against r²SCAN": {"on_each_member's_sign": {"agree": 2, "disagree": 0}, "on_each_pair's_order": {"agree": 1, "disagree": 0}, "mean_difference": -1.08, "mean_absolute_difference_as_percent_of_the_mean_size": 10.1, "mean_absolute_difference_in_changes_between_members_as_percent_of_their_mean_size": 5.9}, "RPBE against r²SCAN": {"on_each_member's_sign": {"agree": 2, "disagree": 0}, "on_each_pair's_order": {"agree": 1, "disagree": 0}, "mean_difference": 0.655, "mean_absolute_difference_as_percent_of_the_mean_size": 6.1, "mean_absolute_difference_in_changes_between_members_as_percent_of_their_mean_size": 5.9}}}]}